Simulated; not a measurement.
{"formula": "RbRh4O8", "space_group": "C2/m", "property": "magnetic ground state among collinear orders", "method": {"name": "r²SCAN", "program": "dft", "known_error": "On oxides and halides that come out as metals without a U in our tests, it told rightly whether a magnet has a net moment or is an antiferromagnet in 25 of 44, and gave moments to 32 of 38 that have no magnetic order. Its competing phases and elements may have used any of our builds. Put on one zero, their energies agreed within 0.13 meV per atom in nine of ten, but about one magnetic run in fifty ended in another state."}, "notes": ["The moments are spins alone, and a site's is that within a sphere whose radius is about 0.4 of its atom's shortest bond. That holds only a third to three quarters of a 4d or 5d ion's spin.", "A label such as Rh1 counts that element's sites, in the structure's order.", "Without a U, r²SCAN can turn an insulating oxide or halide with moments into a metal.", "r²SCAN can give a metal moments that are too large, or that the real one lacks, and can choose the wrong order."], "caution": "Some of these results are doubtful; see the notes after them.", "structure": {"cell": {"a": 14.06, "b": 3.108, "c": 9.902, "beta": 133.97}, "sites": [["Rb", "2a", 0, 0, 0], ["Rh", "4i", 0.1476, 0, 0.4809], ["Rh", "4i", 0.3354, 0, 0.1843], ["O", "4i", 0.0445, 0, 0.7112], ["O", "4i", 0.2952, 0, 0.945], ["O", "4i", 0.345, 0, 0.6452], ["O", "4i", 0.3474, 0, 0.3914]], "relaxed_in": "r²SCAN", "starting_structure": "a guess, made by putting other elements into another crystal's structure, and relaxing or resizing it with learned potentials"}, "values": {"magnetic_order": "antiferromagnetic", "kind_of_order_is_decided_in_this_method": false, "net_moment_μB_per_formula_unit": 0.0, "site_moments_μB": {"Rh1": [0.35, -0.35], "Rh2": [0.34, -0.34], "O1": [0.2, -0.2], "O4": [0.24, -0.24]}, "list_of_orders": [{"order": "the ground state's order (spins opposed in none of the O–Rh pairs at 1.94 Å, none of the O–O pairs at 2.81 Å and all of the Rh–Rh pairs at 3.05 Å)", "energy_meV_per_magnetic_atom": -1.6}, {"order": "parallel spins", "energy_meV_per_magnetic_atom": 0}, {"order": "spins opposed in none of the O–Rh pairs at 1.94 Å, half of the O–O pairs at 2.81 Å and all of the Rh–Rh pairs at 3.05 Å (0.4 μB on only half of the Rh)", "energy_meV_per_magnetic_atom": 16.0}, {"order": "spins opposed in all of the O–Rh pairs at 1.94 Å, all of the O–O pairs at 2.81 Å and all of the Rh–Rh pairs at 3.05 Å (0.1 μB on Rh and 0.2 μB on only half of the O)", "energy_meV_per_magnetic_atom": 43}]}, "ground_state": {"method": "r²SCAN", "program": "dft", "energy_above_hull_meV_per_atom": 0}, "notes_on_the_results": {"notes": ["By their coarse meshes of k-points, the list's energies can be several meV off.", "Learned potentials relaxed some other structures of this formula and put them higher, and DFT didn't calculate them, so one may still be lower.", "The magnetic order is undecided, since the lowest states are too close to rank with confidence. One of them has a net moment of 3.0 μB per formula unit, and the values are for another. Spins are opposed in all of the Rh2–Rh2 pairs at 3.06 Å and in all of the Rh1–Rh1 pairs at 3.06 Å. The spins form (100) layers 1.9 to 3.2 Å apart, two up and two down.", "This is the lowest state found from ten collinear starts. The list's distances and energies, per Rh, are from rougher runs with fewer k-points, on the structure relaxed from parallel spins. With the two compared states relaxed and with the full k-points, this state lies 1.9 meV per Rh below parallel spins. The list leaves out further states, from +16.1 up.", "The ground state leaves out spin–orbit coupling, which is strong on Rh, and can change or remove the moments, and with them the order and any gap."]}}